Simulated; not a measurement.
{"series": "The slip by 1/2[1 -1 0] on (1 1 1) in L1₂ Al3Sc, by normal strain", "what_changes": "the normal strain", "about": "These values are gathered from the members' own records, and the series may have further members that aren't given here. A pair of members is compared in the methods that have both. The methods disagree on it if two put it in opposite orders, each by more than any stated margin, and it's otherwise too close to tell if one is within that margin. Signs are counted likewise. A percentage is null where the mean size is within the margin. Agreement between methods doesn't show that they're right.", "quantities": [{"quantity": "the highest energy on the straight path, in mJ/m²", "methods_and_checks": [{"for": ["−3% of normal strain", "+3% of normal strain"], "about": "r²SCAN relaxed a member in the DFT code, with plane waves and PAW, and any other functional is a single point on that structure, scaled to its own volume but for HSE06 and TASK. The strain lies along the normal, with the plane's lattice held. Every functional's energy is at r²SCAN's constant normal stress, and counts the work done against that, which is most of the strain's effect, so their agreement on it says little. The energy of slip hasn't been checked against measurements. The effect of strain or of carriers hasn't been checked against measurements."}, {"for": ["none"], "about": "r²SCAN relaxed a member in the DFT code, with plane waves and PAW, and any other functional is a single point on that structure, scaled to its own volume but for HSE06 and TASK. The energy of slip hasn't been checked against measurements."}], "members": [{"member": "−3% of normal strain", "r2SCAN": 1273.0, "PBEsol": 1200.0, "RPBE": 1093.0, "LDA": 1253.0}, {"member": "none", "r2SCAN": 1042.0, "PBEsol": 965.0, "RPBE": 847.0, "LDA": 1021.0}, {"member": "+3% of normal strain", "r2SCAN": 840.0, "PBEsol": 759.0, "RPBE": 629.0, "LDA": 816.0}], "agreement": {"margin": 5.0, "all methods": {"on_each_member's_sign": {"agree": 3, "disagree": 0}, "on_each_pair's_order": {"agree": 3, "disagree": 0}}, "PBEsol against r2SCAN": {"on_each_member's_sign": {"agree": 3, "disagree": 0}, "on_each_pair's_order": {"agree": 3, "disagree": 0}, "mean_difference": -77.0, "mean_absolute_difference_as_percent_of_the_mean_size": 7.3, "mean_absolute_difference_in_changes_between_members_as_percent_of_their_mean_size": 1.8}, "RPBE against r2SCAN": {"on_each_member's_sign": {"agree": 3, "disagree": 0}, "on_each_pair's_order": {"agree": 3, "disagree": 0}, "mean_difference": -195.0, "mean_absolute_difference_as_percent_of_the_mean_size": 18.6, "mean_absolute_difference_in_changes_between_members_as_percent_of_their_mean_size": 7.2}, "LDA against r2SCAN": {"on_each_member's_sign": {"agree": 3, "disagree": 0}, "on_each_pair's_order": {"agree": 3, "disagree": 0}, "mean_difference": -21.7, "mean_absolute_difference_as_percent_of_the_mean_size": 2.1, "mean_absolute_difference_in_changes_between_members_as_percent_of_their_mean_size": 0.9}}}, {"quantity": "the highest energy on the path that relaxes sideways, in mJ/m²", "methods_and_checks": [{"for": ["−3% of normal strain", "+3% of normal strain"], "about": "r²SCAN relaxed a member in the DFT code, with plane waves and PAW, and any other functional is a single point on that structure, scaled to its own volume but for HSE06 and TASK. The strain lies along the normal, with the plane's lattice held. Every functional's energy is at r²SCAN's constant normal stress, and counts the work done against that, which is most of the strain's effect, so their agreement on it says little. The energy of slip hasn't been checked against measurements. The effect of strain or of carriers hasn't been checked against measurements."}, {"for": ["none"], "about": "r²SCAN relaxed a member in the DFT code, with plane waves and PAW, and any other functional is a single point on that structure, scaled to its own volume but for HSE06 and TASK. The energy of slip hasn't been checked against measurements."}], "members": [{"member": "−3% of normal strain", "r2SCAN": 860.0, "PBEsol": 809.0, "RPBE": 736.0, "LDA": 854.0}, {"member": "none", "r2SCAN": 731.0, "PBEsol": 675.0, "RPBE": 593.0, "LDA": 724.0}, {"member": "+3% of normal strain", "r2SCAN": 614.0, "PBEsol": 554.0, "RPBE": 464.0, "LDA": 604.0}], "agreement": {"margin": 5.0, "all methods": {"on_each_member's_sign": {"agree": 3, "disagree": 0}, "on_each_pair's_order": {"agree": 3, "disagree": 0}}, "PBEsol against r2SCAN": {"on_each_member's_sign": {"agree": 3, "disagree": 0}, "on_each_pair's_order": {"agree": 3, "disagree": 0}, "mean_difference": -55.7, "mean_absolute_difference_as_percent_of_the_mean_size": 7.6, "mean_absolute_difference_in_changes_between_members_as_percent_of_their_mean_size": 3.7}, "RPBE against r2SCAN": {"on_each_member's_sign": {"agree": 3, "disagree": 0}, "on_each_pair's_order": {"agree": 3, "disagree": 0}, "mean_difference": -137.0, "mean_absolute_difference_as_percent_of_the_mean_size": 18.7, "mean_absolute_difference_in_changes_between_members_as_percent_of_their_mean_size": 10.6}, "LDA against r2SCAN": {"on_each_member's_sign": {"agree": 3, "disagree": 0}, "on_each_pair's_order": {"agree": 3, "disagree": 0}, "mean_difference": -7.67, "mean_absolute_difference_as_percent_of_the_mean_size": 1.0, "mean_absolute_difference_in_changes_between_members_as_percent_of_their_mean_size": 1.6}}}]}